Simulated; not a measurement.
{"title": "A radical breaks one of a surface atom's bonds (the etchant: H; the surface: amorphous Si₃N₄ with 4.3 F and 4.3 NH per nm²; the site: 2; the bond: to *NH (a back bond); the atom's end groups: F; the atom's bonds to the solid: 3; the atom that the radical attacks: its neighbour)", "sort": "a radical breaks one of a surface atom's bonds", "series": [{"series": "A radical breaks one of a surface atom's bonds (the surface: amorphous Si₃N₄ with 4.3 F and 4.3 NH per nm²; the site: 2; the bond: to *NH (a back bond); the atom's end groups: F; the atom's bonds to the solid: 3; the atom that the radical attacks: its neighbour)", "what_changes": "the etchant", "here": "H"}, {"series": "A radical breaks one of a surface atom's bonds (the etchant: H; the surface: amorphous Si₃N₄ with 4.3 F and 4.3 NH per nm²; the site: 2; the bond: to *NH (a back bond); the atom's end groups: F; the atom's bonds to the solid: 3)", "what_changes": "the atom that the radical attacks", "here": "its neighbour"}, {"series": "A radical breaks one of a surface atom's bonds (the etchant: H; the atom's end groups: F; the atom's bonds to the solid: 3; the atom that the radical attacks: its neighbour; the kind of bond: one to the solid)", "what_changes": "the surface and its site", "here": "amorphous Si₃N₄ with 4.3 F and 4.3 NH per nm²; site 2; (*N)₂(*NH)SiF; bond to *NH (a back bond)"}, {"series": "A radical breaks one of a surface atom's bonds (the etchant: H; the surface: amorphous Si₃N₄ with 4.3 F and 4.3 NH per nm²; the site: 2; the atom's end groups at first: F; the atom that the radical attacks: its neighbour; the kind of bond: one to the solid; the earlier steps' gas: HF)", "what_changes": "the number of earlier steps on that atom", "here": "0, (*N)₂(*NH)SiF, bond to *NH (a back bond)"}], "method": "The structures were to be converged with r²SCAN+rVV10 on a slab, in VASP 6.6.1, after any search for them with a learned potential.", "no_result": "The path has a hump, at which no saddle was found. Nor did the potential find a product that holds together.", "run_times": ["search for the step's paths with the learned potential PET-MAD and D3(BJ) (96 atoms): 9,216 s on 16 vCPUs (AMD EPYC).", "starts for a second search with the learned potential PET-MAD and D3(BJ) (96 atoms): 299 s on 8 vCPUs (AMD EPYC).", "searches for saddles and their ends with a learned potential, and not DFT (96 atoms): 67 s on one shared H100.", "r²SCAN+rVV10 relaxation in VASP, with the learned potential PET-MAD choosing the steps (95 atoms): 328 s on 16 vCPUs (AMD EPYC).", "r²SCAN+rVV10 single point in VASP, after a rough start in RPBE, 4 runs (95 to 96 atoms): 191 to 553 s each on 32 vCPUs (AMD EPYC, Intel Xeon).", "r²SCAN+rVV10 relaxation of a molecule in VASP, with the learned potential PET-MAD choosing the steps (1 atoms): 103 s on 8 vCPUs (AMD EPYC).", "r²SCAN+rVV10 single point of a molecule in VASP, after a rough start in RPBE (1 atoms): 146 s on 8 vCPUs (AMD EPYC).", "r²SCAN+rVV10 search for saddles and their ends in VASP, with the learned potential PET-MAD choosing the steps, 2 runs (96 atoms): 11,362 to 18,393 s each on 32 vCPUs (AMD EPYC, Intel Xeon).", "r²SCAN+rVV10 relaxation in VASP, with the learned potential PET-MAD choosing the steps, 3 runs (95 to 96 atoms): 179 to 1,290 s each on 32 vCPUs (AMD EPYC, Intel Xeon).", "search for the lowest product with the learned potential PET-MAD and D3(BJ) (96 atoms): 251 s on 16 vCPUs (Intel Xeon).", "search for open lines to the bond with the learned potential PET-MAD and D3(BJ) (96 atoms): 382 s on 16 vCPUs (Intel Xeon).", "r²SCAN+rVV10 search for a direct attack in VASP, with the learned potential PET-MAD choosing the steps, 5 runs (96 atoms): 3,263 to 8,270 s each on 32 vCPUs (AMD EPYC, Intel Xeon)."]}